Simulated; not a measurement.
{"property": "segregation of a dopant, solute or vacancy to a planar fault", "host": "GaSb", "host_structure": "zinc-blende", "fault": "intrinsic stacking fault on (1 1 1)", "guest": "interstitial Li, at a charge of +1", "series": ["Interstitials at the intrinsic stacking fault on (1 1 1) in zinc-blende GaSb"], "definition": "A segregation energy is that of the cell with the guest at a site, less that with it at the reference, 12.0 Å from the fault's middle. A negative one means that the fault binds the guest. The cell has a uniform background of opposite charge, and no free carriers. The record is for this charge alone, which needn't be the stable one. The fault is polar: in r²SCAN an electron's potential energy steps by −0.018 eV across it, as the height rises towards the cation face. So a positive guest lies 0.018 eV higher anywhere above the fault, until free carriers screen the step. Its energies are shifted to count from the crystal on the other side, with the repeated cell's own field taken out. Every method takes r²SCAN's step, so they agree more than they otherwise would.", "method": "r²SCAN, with plane waves and PAW, in a fixed periodic cell of 192 sites, in which the faults lie 28 Å apart and the guest 15.0 Å from its images. The learned potential PET-MAD, which knows no charge, relaxed 24 starts, in the empty spheres and bonds near the fault and far from it. r²SCAN relaxed every atom from 18 starts, among them the potential's lowest forms, shaken and without symmetry. The plane waves faded out smoothly about a cutoff of 360 eV, with Gaussian smearing of 0.01 eV, and energies are taken to zero width. The k-mesh was 2×2×1, shifted off Γ. The DFT code's search for lower electronic states ran on each final structure, and included magnetic ones. HSE06 and PBEsol repeated the main sites as single points on r²SCAN's structures, at 300 and 300 eV. The structures were scaled by 0.997 for PBEsol, which brings the pure host to that functional's own volume. There is no spin–orbit coupling, and no vibration or temperature. Neighbours are listed out to 3.24 Å, or to 1.22 times the nearest one's distance if that is more.", "known_errors": "No segregation energy has been checked against a measurement. Wider or longer cells moved ten guests' energies by 0.003 eV (3%) on average, and at most by 0.019. A search with about three times the starts, and harder shakes, changed one of 32 cases drawn at random by over 0.01 eV: an interstitial H, by 0.08. None of those guests had a lone pair.", "segregation_energy_on_the_lowest_site_found_in_the_fault's_own_layers_eV": {"r2SCAN": -0.003, "HSE06": 0.003, "PBEsol": -0.009}, "agreement": "Every method is within 0.01 of zero.", "lowest_site_near_the_fault": {"height_ang": -5.76, "segregation_energy_eV": {"r2SCAN": -0.008, "HSE06": -0.006, "PBEsol": -0.009}}, "sites": [{"height_ang": 1.53, "segregation_energy_eV": {"r2SCAN": 0.001}, "r2SCAN": {"neighbours_ang": "3 Ga at 2.804, 3 Sb at 2.997, 3 Sb at 3.192", "bader_charge_e": 0.89, "gap_on_a_mesh_that_misses_the_band_edges_eV": 1.06}}, {"height_ang": -2.01, "segregation_energy_eV": {"r2SCAN": -0.003, "HSE06": 0.003, "PBEsol": -0.009}, "r2SCAN": {"neighbours_ang": "3 Ga at 2.813, 3 Sb at 2.984, 3 Sb at 3.207", "bader_charge_e": 0.89, "gap_on_a_mesh_that_misses_the_band_edges_eV": 1.06}}, {"height_ang": 4.89, "segregation_energy_eV": {"r2SCAN": 0.0}, "r2SCAN": {"neighbours_ang": "4 Ga at 2.744, 6 Sb at 3.080", "bader_charge_e": 0.88, "gap_on_a_mesh_that_misses_the_band_edges_eV": 1.05}}, {"height_ang": -4.89, "segregation_energy_eV": {"r2SCAN": 0.091}, "r2SCAN": {"neighbours_ang": "4 Sb at 2.733, 3 Ga at 3.091, 3 Ga at 3.096", "bader_charge_e": 0.87, "gap_on_a_mesh_that_misses_the_band_edges_eV": 1.06}}, {"height_ang": -5.76, "segregation_energy_eV": {"r2SCAN": -0.008, "HSE06": -0.006, "PBEsol": -0.009}, "r2SCAN": {"neighbours_ang": "4 Ga at 2.746, 3 Sb at 3.073, 3 Sb at 3.086", "bader_charge_e": 0.88, "gap_on_a_mesh_that_misses_the_band_edges_eV": 1.05}}, {"height_ang": 11.97, "role": "the reference", "stands_at_eV": 0.018, "r2SCAN": {"neighbours_ang": "4 Ga at 2.745, 3 Sb at 3.077, 3 Sb at 3.083", "bader_charge_e": 0.88, "gap_on_a_mesh_that_misses_the_band_edges_eV": 1.0}}, {"height_ang": -11.97, "segregation_energy_eV": {"r2SCAN": 0.106}, "r2SCAN": {"neighbours_ang": "4 Sb at 2.734, 3 Ga at 3.091, 3 Ga at 3.095", "bader_charge_e": 0.87, "gap_on_a_mesh_that_misses_the_band_edges_eV": 1.01}}, {"height_ang": -12.85, "segregation_energy_eV": {"r2SCAN": 0.0}, "r2SCAN": {"neighbours_ang": "4 Ga at 2.745, 3 Sb at 3.078, 3 Sb at 3.082", "bader_charge_e": 0.88, "gap_on_a_mesh_that_misses_the_band_edges_eV": 1.0}}], "clean_fault_r2SCAN": {"energy_mJ_per_m2": 48.8, "expansion_along_the_normal_ang": 0.031, "volume_for_each_site_ang3": 28.86}, "perfect_crystal_r2SCAN": {"space_group": "F-43m (216)", "unstrained_cell_to_which_the_indices_refer": {"a_ang": 6.132, "b_ang": 6.132, "c_ang": 6.132, "alpha": 90.0, "beta": 90.0, "gamma": 90.0}, "bulk_modulus_at_fixed_shape_and_sites_GPa": 54, "unstrained_gap_eV": 0.42}, "structures_r2SCAN": {"about": "The atoms are those nearest the guest, in Å from it, with z along the fault's normal.", "cell_ang": [[13.009, -7.511, 0.0], [0.0, 15.021, 0.0], [0.0, 0.0, 28.356]], "at_a_height_of_-2.01_ang": ["Li 0.000 0.000 0.000", "Ga -2.231 1.289 -1.130", "Ga 0.001 -2.577 -1.130", "Ga 2.232 1.289 -1.130", "Sb 2.192 1.265 1.580", "Sb -2.192 1.265 1.580", "Sb 0.000 -2.531 1.580", "Sb -2.172 -1.254 -1.998", "Sb 0.000 2.508 -1.998", "Sb 2.173 -1.254 -1.998", "Ga -0.001 2.517 2.473", "Ga 2.179 -1.259 2.473", "Ga -2.181 -1.259 2.473"], "at_the_reference": ["Li 0.000 0.000 0.000", "Ga 0.000 0.000 2.743", "Ga -2.240 1.294 -0.919", "Ga 2.240 1.293 -0.919", "Ga 0.001 -2.587 -0.919", "Sb 2.177 1.257 1.773", "Sb -2.178 1.257 1.774", "Sb -0.001 -2.515 1.773", "Sb 0.000 2.514 -1.785", "Sb -2.177 -1.257 -1.785", "Sb 2.177 -1.257 -1.786"]}, "run_times": ["r²SCAN relaxation of the perfect crystal, in the DFT code (2 atoms): 9 s on 8 vCPUs (AMD EPYC).", "r²SCAN relaxation of a fault, with single points of it and of the perfect crystal, in the DFT code, 2 runs (16 to 28 atoms): 70 to 165 s each on 16 vCPUs (AMD EPYC).", "a search of a guest's sites and forms on the learned potential PET-MAD (192 atoms): 180 s on 16 vCPUs (AMD EPYC).", "r²SCAN runs of the wide cell without a guest, in the DFT code, 2 runs (192 atoms): 82 to 234 s each on 16 vCPUs (AMD EPYC, AMD EPYC 9755).", "r²SCAN relaxation and single point of a guest at one site, in the DFT code, 18 runs (193 atoms): 542 to 1,959 s each on 16 vCPUs (AMD EPYC, Intel Xeon).", "HSE06 single points on r²SCAN's structures, in the DFT code (193 atoms): 1,926 s on 32 vCPUs (Intel Xeon).", "PBEsol search for the perfect crystal's volume, in the DFT code (2 atoms): 5 s on 8 vCPUs (AMD EPYC).", "PBEsol single points on r²SCAN's structures, in the DFT code, 3 runs (193 atoms): 206 to 377 s each on 16 vCPUs (AMD EPYC)."]}